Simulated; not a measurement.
{"material": "Pbca PdSe₂(001) on Pnma LaYO₃(100)", "family": "junctions of semiconductors and insulators", "design": {"substrate": "LaYO3", "film": "PdSe2", "fit": 1}, "method": "One abrupt interface between two stoichiometric slabs in vacuum, at 0 K, with the film strained to the substrate. Indices are on the axes of each space group's standard setting. Each crystal was relaxed beforehand in r²SCAN+rVV10 in VASP. The learned potential PET-MAD ranked its faces and endings, and with D3 chose the arrangement, and but for magnetic metals and some other magnets set the film's thinning and inner displacements and each slab's far face, which DFT holds as they are. r²SCAN+rVV10 in our DFT code (PAW, 480 eV, dipole correction) relaxed up to 6 Å on each side of the interface, and the same atoms of each slab alone, for up to three pairs of endings. The values are those of the pair with the highest work of separation less the cost of its two cuts, which is the potential's less what the bare slabs gain in DFT. Band edges are those of the unstrained bulk crystals in HSE06, plus any spin–orbit shift, lined up by the atoms' potentials in each slab's middle, and followed to the interface along any field there. The spin–orbit shifts of PdSe₂ are HSE06's own, on that build. They're how far the whole zone's edges move, against the mean potential, when the coupling is turned on. The spin–orbit shifts of LaYO₃ are from r²SCAN in VASP.", "check_against_measurements": {"summary": "The valence offsets were compared with published measurements on 103 pairs, whatever face was measured, and the conduction offsets on 40, many of them derived from measured gaps. They were 0.91 and 0.93 eV off (root mean square). Half of the valence offsets were within 0.38 eV, but 19 missed by over 1 eV, and the worst by 3.9 eV. Sorted afterwards, those with a face that is said to be made neutral by a partly filled plane, or with a warning of a field, did no better than predicting no change, and those with a gap of over 6 eV were about 1.2 eV off. The work and the dipole are unchecked. About a fifth of the library was added after this comparison: most of its magnets, ordered alloys and semimetals, every crystal of over 24 atoms, and those with Pr, Nd or a noble gas.", "properties": {"valence offset": {"bar": "missed, with a mean error in a change of 0.92 eV, against a bar of 0.35 and 1.76 for predicting no change", "least_change_taken_as_resolved": "0.95 eV"}, "conduction offset": {"bar": "missed, with a mean error in a change of 0.70 eV, against a bar of 0.35 and 1.42 for predicting no change", "least_change_taken_as_resolved": "0.95 eV"}}}, "warnings": ["Nothing tests how far the two crystals would react in time, or whether this interface could be grown. Other faces, endings or oxygen contents can give very different values."], "caution": "Some of these results are doubtful; see the notes after them.", "substrate": {"formula": "LaYO3", "space_group": "Pnma", "lattice_lengths_A": [6.075, 8.487, 5.868], "face": "(100)", "cells_in_the_ending": 1, "outer_planes_before_relaxing": "O₂, LaO at 0.8 Å, Y₂ at 1.2 Å, LaO at 1.5 Å", "on_the_relaxed_bare_face": "each element's outermost atom lies at a depth of 0.0 Å for O, 0.7 Å for La and 0.8 Å for Y", "hse06_gap_eV": 6.29, "r2scan_rvv10_gap_without_spin_orbit_coupling_eV": 4.99, "spin_orbit_coupling_included": true, "bare_ionisation_energy_eV": 6.52, "bare_electron_affinity_eV": 0.23}, "film": {"formula": "PdSe2", "space_group": "Pbca", "lattice_lengths_A": [5.777, 5.901, 7.745], "face": "(001)", "cells_in_the_ending": 1, "outer_planes_before_relaxing": "Se₂, Pd₂ at 0.7 Å, Se₂ at 1.4 Å", "on_the_relaxed_bare_face": "each element's outermost atom lies at a depth of 0.0 Å for Se and 0.8 Å for Pd", "note": "The lattice lengths are the unstrained crystal's, and the bare levels the strained film's.", "hse06_gap_eV": 0.6, "r2scan_rvv10_gap_without_spin_orbit_coupling_eV": 0.07, "spin_orbit_coupling_included": true, "bare_ionisation_energy_eV": 5.01, "bare_electron_affinity_eV": 4.42}, "fit": "3 cells of PdSe₂(001) on 2 of LaYO₃(100), with [010] along [001], in 99.6 Å² and 228 atoms; the film is strained by −0.6% and −2.1% in the plane and +3.1% along its normal", "values": {"valence_offset_eV": 2.07, "conduction_offset_eV": -3.63, "work_of_separation_J_per_m2": 0.51, "shortest_distance_across_A": 2.22, "interface_dipole_eV": 0.56, "alignment": "straddling (type I), with the lower conduction edge in PdSe₂ and the higher valence edge in PdSe₂"}, "standard_errors": {}, "definitions": {"valence_offset_eV": "The film's valence edge less the substrate's.", "conduction_offset_eV": "The film's conduction edge less the substrate's.", "work_of_separation_J_per_m2": "The energy to part the interface into two relaxed slabs, with the film still strained.", "shortest_distance_across_A": "The shortest distance between an atom of the substrate and one of the film.", "interface_dipole_eV": "How far joining raises the film's levels against the substrate's, from where a common vacuum level puts them."}, "search": ["the learned potential PET-MAD, with D3's dispersion, relaxed 32 placings, and has a work of separation of 0.68 J/m² for this one", "LaYO₃ ends, before relaxing and in one cell of its face, in O₂, LaO at 0.8 Å, Y₂ at 1.2 Å, LaO at 1.5 Å", "PdSe₂ ends, before relaxing and in one cell of its face, in Se₂, Pd₂ at 0.7 Å, Se₂ at 1.4 Å"], "other_endings": [], "bonding": "shortest distance across 2.22 Å (Se–O, the film's atom first); contacts within 1.17 times their covalent radii and 0.7 Å of both atoms' shortest: Se–La 4.0 per nm² at 3.34–3.54 Å, Se–Y 1.0 per nm² at 3.51 Å, Pd–La 3.0 per nm² at 3.85–3.96 Å", "structure": {"cell_A": [[5.868, 0.0, 0.0], [0.0, 16.974, 0.0], [0.0, 0.0, 53.76]], "symbols": "O O O La Y Y La O O O O O O La Y Y La O O O O O O La Y Y La O O O O O O La Y Y La O O O O O O La Y Y La O O O O O O La Y Y La O O O O O O La Y Y La O O O O O O La Y Y La O O O O O O La Y Y La O O O O O O La Y Y La O O O O O O La Y Y La O O O O O O La Y Y La O O O Se Se Pd Pd Se Se Se Se Pd Pd Se Se Se Se Pd Pd Se Se Se Se Pd Pd Se Se Se Se Pd Pd Se Se Se Se Pd Pd Se Se Se Se Pd Pd Se Se Se Se Pd Pd Se Se Se Se Pd Pd Se Se Se Se Pd Pd Se Se Se Se Pd Pd Se Se Se Se Pd Pd Se Se Se Se Pd Pd Se Se Se Se Pd Pd Se Se Se Se Pd Pd Se Se Se Se Pd Pd Se Se Se Se Pd Pd Se Se Se Se Pd Pd Se Se", "substrate_atoms": 120, "positions_from_the_learned_potential_A": [[5.12, 4.11, 6.72], [5.12, 0.13, 6.72], [2.28, 2.12, 7.18], [5.82, 6.36, 7.37], [3.1, 0.1, 7.58], [3.1, 4.14, 7.58], [0.06, 2.12, 7.67], [3.57, 6.36, 7.79], [1.27, 4.88, 8.74], [1.27, 7.86, 8.74], [4.01, 3.69, 9.45], [4.01, 0.55, 9.45], [0.77, 2.12, 10.13], [2.8, 6.37, 10.21], [0.03, 0.01, 10.53], [0.03, 4.23, 10.53], [3.02, 2.12, 10.89], [5.15, 6.37, 10.83], [1.81, 4.83, 11.74], [1.81, 7.9, 11.74], [4.74, 3.66, 12.42], [4.74, 0.59, 12.42], [2.17, 2.12, 13.23], [0.09, 6.37, 13.29], [2.93, 0.0, 13.6], [2.93, 4.24, 13.6], [5.77, 2.12, 13.9], [3.7, 6.37, 13.96], [1.13, 4.83, 14.77], [1.13, 7.9, 14.77], [4.06, 3.66, 15.45], [4.06, 0.59, 15.45], [0.76, 2.12, 16.27], [2.84, 6.37, 16.33], [0.0, 0.0, 16.63], [0.0, 4.24, 16.63], [3.03, 2.12, 16.93], [5.1, 6.37, 17.0], [1.81, 4.83, 17.81], [1.81, 7.9, 17.81], [4.74, 3.66, 18.49], [4.74, 0.59, 18.49], [2.21, 2.13, 19.31], [0.07, 6.37, 19.38], [2.96, 0.01, 19.71], [2.95, 4.24, 19.71], [5.75, 2.12, 20.02], [3.67, 6.36, 20.07], [1.02, 4.75, 20.75], [1.05, 7.97, 20.79], [4.18, 3.59, 21.51], [4.23, 0.69, 21.47], [0.71, 2.13, 22.44], [2.98, 6.4, 22.52], [0.19, 16.9, 22.64], [0.14, 4.32, 22.67], [2.94, 2.14, 22.98], [5.21, 6.37, 22.94], [2.17, 4.42, 23.43], [2.15, 8.31, 23.48], [5.12, 12.59, 6.72], [5.12, 8.62, 6.72], [2.28, 10.61, 7.18], [5.82, 14.85, 7.37], [3.1, 8.58, 7.58], [3.1, 12.63, 7.58], [0.06, 10.61, 7.67], [3.57, 14.85, 7.79], [1.27, 13.36, 8.74], [1.27, 16.34, 8.74], [4.01, 12.18, 9.45], [4.01, 9.03, 9.45], [0.77, 10.61, 10.13], [2.8, 14.85, 10.21], [0.03, 8.5, 10.53], [0.03, 12.72, 10.53], [3.02, 10.61, 10.89], [5.15, 14.85, 10.83], [1.81, 13.32, 11.74], [1.81, 16.39, 11.74], [4.74, 12.14, 12.42], [4.74, 9.07, 12.42], [2.17, 10.61, 13.23], [0.09, 14.85, 13.29], [2.93, 8.49, 13.6], [2.93, 12.73, 13.6], [5.77, 10.61, 13.9], [3.7, 14.85, 13.96], [1.13, 13.32, 14.77], [1.13, 16.39, 14.77], [4.06, 12.14, 15.45], [4.06, 9.07, 15.45], [0.76, 10.61, 16.27], [2.84, 14.85, 16.33], [0.0, 8.49, 16.63], [0.0, 12.73, 16.63], [3.03, 10.61, 16.93], [5.1, 14.85, 17.0], [1.81, 13.32, 17.81], [1.81, 16.39, 17.81], [4.74, 12.14, 18.49], [4.74, 9.07, 18.49], [2.21, 10.6, 19.33], [0.08, 14.84, 19.37], [2.95, 8.49, 19.69], [2.96, 12.72, 19.69], [5.75, 10.61, 20.03], [3.67, 14.85, 20.05], [1.06, 13.21, 20.76], [1.02, 16.51, 20.69], [4.22, 12.09, 21.48], [4.18, 9.11, 21.49], [0.68, 10.6, 22.39], [3.05, 14.8, 22.49], [0.14, 8.41, 22.71], [0.2, 12.79, 22.7], [2.92, 10.59, 22.91], [5.32, 14.85, 22.86], [2.25, 12.9, 23.42], [2.27, 16.77, 23.32], [1.25, 8.48, 47.04], [4.19, 6.85, 47.04], [0.55, 6.27, 46.24], [3.48, 3.4, 46.24], [5.74, 4.03, 45.54], [2.81, 5.65, 45.54], [5.82, 6.87, 43.15], [2.88, 8.48, 43.15], [0.64, 3.43, 42.41], [3.57, 6.26, 42.41], [1.33, 5.64, 41.65], [4.25, 4.03, 41.64], [1.32, 8.47, 39.17], [4.24, 6.85, 39.18], [0.63, 6.26, 38.41], [3.56, 3.42, 38.42], [5.81, 4.04, 37.66], [2.88, 5.65, 37.65], [5.81, 6.87, 35.17], [2.89, 8.49, 35.19], [0.64, 3.43, 34.42], [3.57, 6.26, 34.42], [1.33, 5.64, 33.66], [4.25, 4.03, 33.66], [1.32, 8.47, 31.18], [4.24, 6.85, 31.19], [0.63, 6.26, 30.43], [3.56, 3.42, 30.43], [5.81, 4.03, 29.69], [2.88, 5.64, 29.67], [5.74, 6.81, 27.23], [2.8, 8.4, 27.19], [0.57, 3.42, 26.51], [3.49, 6.21, 26.41], [1.23, 5.63, 25.66], [4.25, 4.02, 25.68], [1.25, 14.14, 47.04], [4.19, 12.51, 47.04], [0.55, 11.93, 46.24], [3.48, 9.06, 46.24], [5.74, 9.69, 45.54], [2.81, 11.3, 45.54], [5.82, 12.52, 43.15], [2.88, 14.13, 43.15], [0.64, 9.09, 42.41], [3.57, 11.91, 42.41], [1.33, 11.3, 41.65], [4.25, 9.69, 41.64], [1.32, 14.13, 39.17], [4.24, 12.51, 39.18], [0.63, 11.91, 38.41], [3.56, 9.08, 38.42], [5.81, 9.7, 37.66], [2.88, 11.31, 37.65], [5.81, 12.53, 35.17], [2.89, 14.15, 35.19], [0.64, 9.09, 34.42], [3.57, 11.91, 34.42], [1.33, 11.3, 33.66], [4.25, 9.69, 33.66], [1.32, 14.13, 31.18], [4.24, 12.51, 31.19], [0.63, 11.91, 30.43], [3.56, 9.08, 30.43], [5.81, 9.69, 29.69], [2.88, 11.3, 29.67], [5.69, 12.59, 27.22], [2.74, 14.16, 27.2], [0.56, 9.06, 26.54], [3.47, 11.92, 26.48], [1.21, 11.28, 25.81], [4.22, 9.7, 25.78], [1.25, 2.82, 47.04], [4.19, 1.2, 47.04], [0.55, 0.62, 46.24], [3.48, 14.72, 46.24], [5.74, 15.35, 45.54], [2.81, 16.96, 45.54], [5.82, 1.21, 43.15], [2.88, 2.82, 43.15], [0.64, 14.74, 42.41], [3.57, 0.6, 42.41], [1.33, 16.96, 41.65], [4.25, 15.34, 41.64], [1.32, 2.81, 39.17], [4.24, 1.19, 39.18], [0.63, 0.6, 38.41], [3.56, 14.74, 38.42], [5.81, 15.36, 37.66], [2.88, 16.97, 37.65], [5.81, 1.21, 35.17], [2.89, 2.83, 35.19], [0.64, 14.74, 34.42], [3.57, 0.6, 34.42], [1.33, 16.96, 33.66], [4.25, 15.34, 33.66], [1.32, 2.81, 31.18], [4.24, 1.19, 31.19], [0.63, 0.6, 30.43], [3.56, 14.74, 30.43], [5.81, 15.35, 29.69], [2.88, 16.96, 29.67], [5.68, 1.2, 27.3], [2.82, 2.82, 27.17], [0.51, 14.77, 26.41], [3.44, 0.61, 26.43], [1.15, 0.06, 25.68], [4.13, 15.35, 25.7]], "relaxed_positions_A": [[5.12, 4.11, 6.72], [5.12, 0.13, 6.72], [2.28, 2.12, 7.18], [5.82, 6.36, 7.37], [3.1, 0.1, 7.58], [3.1, 4.14, 7.58], [0.06, 2.12, 7.67], [3.57, 6.36, 7.79], [1.27, 4.88, 8.74], [1.27, 7.86, 8.74], [4.01, 3.69, 9.45], [4.01, 0.55, 9.45], [0.77, 2.12, 10.13], [2.8, 6.37, 10.21], [0.03, 0.01, 10.53], [0.03, 4.23, 10.53], [3.02, 2.12, 10.89], [5.15, 6.37, 10.83], [1.81, 4.83, 11.74], [1.81, 7.9, 11.74], [4.74, 3.66, 12.42], [4.74, 0.59, 12.42], [2.17, 2.12, 13.23], [0.09, 6.37, 13.29], [2.93, 0.0, 13.6], [2.93, 4.24, 13.6], [5.77, 2.12, 13.9], [3.7, 6.37, 13.96], [1.13, 4.83, 14.77], [1.13, 7.9, 14.77], [4.06, 3.66, 15.45], [4.06, 0.59, 15.45], [0.76, 2.12, 16.27], [2.84, 6.37, 16.33], [0.0, 0.0, 16.63], [0.0, 4.24, 16.63], [3.03, 2.12, 16.93], [5.1, 6.37, 17.0], [1.81, 4.83, 17.81], [1.81, 7.9, 17.81], [4.74, 3.66, 18.49], [4.74, 0.59, 18.49], [2.2, 2.13, 19.36], [0.08, 6.37, 19.35], [2.96, 0.01, 19.69], [2.95, 4.24, 19.69], [5.76, 2.13, 19.99], [3.68, 6.36, 20.06], [1.04, 4.74, 20.77], [1.09, 7.94, 20.82], [4.15, 3.6, 21.52], [4.15, 0.64, 21.54], [0.68, 2.12, 22.46], [2.96, 6.43, 22.48], [0.12, 16.9, 22.61], [0.11, 4.33, 22.66], [2.91, 2.18, 22.96], [5.18, 6.37, 22.98], [2.14, 4.44, 23.49], [2.14, 8.32, 23.5], [5.12, 12.59, 6.72], [5.12, 8.62, 6.72], [2.28, 10.61, 7.18], [5.82, 14.85, 7.37], [3.1, 8.58, 7.58], [3.1, 12.63, 7.58], [0.06, 10.61, 7.67], [3.57, 14.85, 7.79], [1.27, 13.36, 8.74], [1.27, 16.34, 8.74], [4.01, 12.18, 9.45], [4.01, 9.03, 9.45], [0.77, 10.61, 10.13], [2.8, 14.85, 10.21], [0.03, 8.5, 10.53], [0.03, 12.72, 10.53], [3.02, 10.61, 10.89], [5.15, 14.85, 10.83], [1.81, 13.32, 11.74], [1.81, 16.39, 11.74], [4.74, 12.14, 12.42], [4.74, 9.07, 12.42], [2.17, 10.61, 13.23], [0.09, 14.85, 13.29], [2.93, 8.49, 13.6], [2.93, 12.73, 13.6], [5.77, 10.61, 13.9], [3.7, 14.85, 13.96], [1.13, 13.32, 14.77], [1.13, 16.39, 14.77], [4.06, 12.14, 15.45], [4.06, 9.07, 15.45], [0.76, 10.61, 16.27], [2.84, 14.85, 16.33], [0.0, 8.49, 16.63], [0.0, 12.73, 16.63], [3.03, 10.61, 16.93], [5.1, 14.85, 17.0], [1.81, 13.32, 17.81], [1.81, 16.39, 17.81], [4.74, 12.14, 18.49], [4.74, 9.07, 18.49], [2.21, 10.6, 19.4], [0.09, 14.84, 19.35], [2.95, 8.48, 19.68], [2.96, 12.73, 19.67], [5.75, 10.61, 20.02], [3.68, 14.86, 20.04], [1.1, 13.25, 20.8], [1.05, 16.49, 20.75], [4.21, 12.13, 21.49], [4.18, 9.08, 21.49], [0.64, 10.6, 22.42], [3.02, 14.75, 22.46], [0.13, 8.41, 22.71], [0.18, 12.79, 22.68], [2.91, 10.59, 22.85], [5.28, 14.84, 22.89], [2.22, 12.89, 23.46], [2.18, 16.7, 23.53], [1.21, 8.5, 47.01], [4.14, 6.87, 47.0], [0.51, 6.29, 46.2], [3.44, 3.42, 46.2], [5.7, 4.05, 45.5], [2.77, 5.66, 45.5], [5.77, 6.88, 43.11], [2.84, 8.49, 43.11], [0.59, 3.44, 42.37], [3.53, 6.27, 42.37], [1.28, 5.66, 41.61], [4.21, 4.04, 41.6], [1.28, 8.49, 39.13], [4.2, 6.87, 39.14], [0.59, 6.27, 38.38], [3.52, 3.44, 38.38], [5.76, 4.06, 37.62], [2.84, 5.67, 37.61], [5.77, 6.89, 35.14], [2.85, 8.5, 35.15], [0.59, 3.44, 34.38], [3.53, 6.27, 34.38], [1.28, 5.66, 33.63], [4.21, 4.04, 33.62], [1.28, 8.49, 31.15], [4.2, 6.87, 31.15], [0.59, 6.27, 30.39], [3.52, 3.44, 30.39], [5.76, 4.05, 29.64], [2.82, 5.65, 29.64], [5.74, 6.79, 27.22], [2.8, 8.39, 27.18], [0.57, 3.4, 26.51], [3.5, 6.2, 26.39], [1.26, 5.59, 25.61], [4.25, 4.0, 25.69], [1.21, 14.16, 47.01], [4.14, 12.53, 47.0], [0.51, 11.95, 46.2], [3.44, 9.08, 46.2], [5.7, 9.71, 45.5], [2.77, 11.32, 45.5], [5.77, 12.54, 43.11], [2.84, 14.15, 43.11], [0.59, 9.1, 42.37], [3.53, 11.93, 42.37], [1.28, 11.32, 41.61], [4.21, 9.7, 41.6], [1.28, 14.14, 39.13], [4.2, 12.52, 39.14], [0.59, 11.93, 38.38], [3.52, 9.1, 38.38], [5.76, 9.72, 37.62], [2.84, 11.33, 37.61], [5.77, 12.55, 35.14], [2.85, 14.16, 35.15], [0.59, 9.1, 34.38], [3.53, 11.93, 34.38], [1.28, 11.32, 33.63], [4.21, 9.7, 33.62], [1.28, 14.14, 31.15], [4.2, 12.52, 31.15], [0.59, 11.93, 30.39], [3.52, 9.1, 30.39], [5.76, 9.71, 29.64], [2.82, 11.31, 29.64], [5.71, 12.63, 27.24], [2.78, 14.19, 27.19], [0.56, 9.06, 26.58], [3.49, 11.94, 26.53], [1.23, 11.27, 25.86], [4.23, 9.72, 25.8], [1.21, 2.84, 47.01], [4.14, 1.21, 47.0], [0.51, 0.63, 46.2], [3.44, 14.73, 46.2], [5.7, 15.36, 45.5], [2.77, 16.98, 45.5], [5.77, 1.22, 43.11], [2.84, 2.83, 43.11], [0.59, 14.76, 42.37], [3.53, 0.61, 42.37], [1.28, 16.98, 41.61], [4.21, 15.36, 41.6], [1.28, 2.83, 39.13], [4.2, 1.21, 39.14], [0.59, 0.61, 38.38], [3.52, 14.76, 38.38], [5.76, 15.37, 37.62], [2.84, 16.98, 37.61], [5.77, 1.23, 35.14], [2.85, 2.85, 35.15], [0.59, 14.76, 34.38], [3.53, 0.61, 34.38], [1.28, 16.98, 33.63], [4.21, 15.36, 33.62], [1.28, 2.83, 31.15], [4.2, 1.21, 31.15], [0.59, 0.61, 30.39], [3.52, 14.76, 30.39], [5.76, 15.37, 29.65], [2.82, 16.97, 29.64], [5.69, 1.18, 27.33], [2.81, 2.79, 27.18], [0.56, 14.8, 26.37], [3.47, 0.6, 26.42], [1.23, 0.07, 25.5], [4.18, 15.37, 25.67]], "largest_force_eV_per_A": 0.058}, "notes_on_the_results": {"warnings": ["The comparison with measurements had no search of the whole zone, and took every spin–orbit shift from r²SCAN, so it doesn't test how the edges of LaYO₃ and PdSe₂ are found here."]}, "run_times": ["structure search with the learned potential PET-MAD and D3 (228 atoms): 363 s on 16 vCPUs (AMD EPYC).", "r²SCAN+rVV10 potentials and edges of a bulk crystal in our DFT code, 2 runs (12 to 20 atoms): 7 to 8 s each on 16 vCPUs (AMD EPYC).", "HSE06 band edges of a bulk crystal in our DFT code (20 atoms): 29 s on 60 vCPUs (AMD EPYC).", "HSE06 band edges of a bulk crystal in our DFT code (12 atoms): 19 s on 16 vCPUs (AMD EPYC).", "r²SCAN+rVV10 relaxation of a slab in our DFT code, 3 runs (108 to 228 atoms): 155 to 3,934 s each on 16 vCPUs (AMD EPYC, Intel Xeon).", "r²SCAN+rVV10 single point of a slab in our DFT code, 3 runs (108 to 228 atoms): 125 to 958 s each on 16 vCPUs (Intel Xeon).", "HSE06 band edges of LaYO₃, at listed points and over the zone, in our DFT code (20 atoms): 23 s on 16 vCPUs (AMD EPYC).", "HSE06 band edges of PdSe₂, at listed points and over the zone, in our DFT code (12 atoms): 21 s on 16 vCPUs (AMD EPYC).", "HSE06 band edges of PdSe₂ over the zone, without and with spin–orbit coupling, each started from r²SCAN, in our DFT code (12 atoms): 339 s on 16 vCPUs (Intel Xeon)."]}